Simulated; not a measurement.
{"material": "Fm-3m PrH₂(111) on P2₁/c LaVO₄(010)", "family": "metals on semiconductors and insulators", "design": {"substrate": "LaVO4", "film": "PrH2", "fit": 1}, "method": "One abrupt interface between two stoichiometric slabs in vacuum, at 0 K, with the film strained to the substrate. Indices are on the axes of each space group's standard setting. Each crystal was relaxed beforehand in r²SCAN+rVV10 in VASP. The learned potential PET-MAD ranked its faces and endings, and with D3 chose the arrangement, and but for magnetic metals and some other magnets set the film's thinning and inner displacements and each slab's far face, which DFT holds as they are. r²SCAN+rVV10 in our DFT code (PAW, 480 eV, dipole correction) relaxed up to 6 Å on each side of the interface, and the same atoms of each slab alone, for up to three pairs of endings. The values are those of the pair with the highest work of separation less the cost of its two cuts, which is the potential's less what the bare slabs gain in DFT. Band edges are those of the unstrained bulk crystals in HSE06, plus any spin–orbit shift from r²SCAN in VASP, lined up by the atoms' potentials in each slab's middle, and followed to the interface along any field there.", "check_against_measurements": {"summary": "The barriers were compared with published measurements on 249 pairs, whatever face was measured and with a pair's two barriers related by its measured gap, and were 0.45 eV off for electrons and 0.53 for holes (root mean square), with the largest misses on wide gaps. Their differences between two substrates under one metal beat predicting none, though for electrons only narrowly without the gaps of over 5 eV, but those between two metals on one substrate didn't: they were 0.44 eV off against 0.38, though 70% of those measured at 0.2 eV or more had the right sign. The works were compared with those of 62 pairs, mostly from liquid drops on ceramics or glass and then raised by 28% (the median by which the solid metals' calculated surface energies exceed their liquids' measured surface tensions), and were 0.76 J/m² too high on average, most of all on nitrides, SiC and diamond, and their differences were worse than predicting none (1.04 against 0.54 J/m²). The dipole is unchecked. Where two metals' barriers were calculated to differ by 0.65 eV or more, the measured difference was typically a third of that, so a ranking of metals is the calculation's, and may not hold in real contacts. The 25 electron barriers that were calculated at 0.6 eV or less, with 1.5 eV or more for holes, were 0.5 eV too low on average. About a fifth of the library was added after this comparison: most of its magnets, ordered alloys and semimetals, every crystal of over 24 atoms, and those with Pr, Nd or a noble gas. Eleven electron barriers with those metals, seven of them Cr's, were then 0.77 eV off, or 0.43 without Cr on BN, which was 2.2 eV too low. Three more were stopped unfinished.", "properties": {"electron barrier": {"bar": "missed, with an error in a change of substrate of 0.63 eV, against a bar of 0.40 and 1.31 for predicting no change", "least_change_taken_as_resolved": "0.65 eV"}, "hole barrier": {"bar": "missed, with an error in a change of substrate of 0.80 eV, against a bar of 0.40 and 1.71 for predicting no change", "least_change_taken_as_resolved": "0.8 eV"}}, "failed": {"a barrier's change between two metals on one substrate": "an error of 0.44 eV, against a bar of 0.40 and 0.38 for predicting no change", "work of separation": "an error in a change of 1.04 J/m², against a bar of 0.45 and 0.54 for predicting no change"}}, "known_limit": "Against measurements of liquid metals on crystals with a gap, this method's works of separation did worse than predicting no change. They are those of ideal, clean faces, and can be many times the measured ones, above all on diamond, SiC and nitrides.", "warnings": ["The 4f electrons of Pr are held in the core, as for a trivalent atom, by pslibrary's PAW files with an added f projector that was set by agreement with VASP.", "Nothing tests how far the two crystals would react in time, or whether this interface could be grown. Other faces, endings or oxygen contents can give very different values."], "caution": "Some of these results are doubtful; see the notes after them.", "substrate": {"formula": "LaVO4", "space_group": "P2_1/c", "lattice_lengths_A": [6.707, 7.258, 8.361], "face": "(010)", "cells_in_the_ending": 1, "outer_planes_before_relaxing": "O, O at 0.8 Å, LaVO at 1.2 Å, O at 1.6 Å (the cut goes through a plane of O₂, and leaves it partly filled, with O)", "on_the_relaxed_bare_face": "each element's outermost atom lies at a depth of 0.0 Å for O, 1.0 Å for V and 1.1 Å for La", "hse06_gap_eV": 5.12, "r2scan_rvv10_gap_without_spin_orbit_coupling_eV": 3.9, "spin_orbit_coupling_included": true, "bare_ionisation_energy_eV": 8.26, "bare_electron_affinity_eV": 3.14}, "film": {"formula": "PrH2", "space_group": "Fm-3m", "lattice_lengths_A": [5.542, 5.542, 5.542], "face": "(111)", "cells_in_the_ending": 1, "outer_planes_before_relaxing": "H, Pr at 0.8 Å, H at 1.6 Å", "on_the_relaxed_bare_face": "each element's outermost atom lies at a depth of 0.0 Å for H and 1.0 Å for Pr", "note": "The lattice lengths are the unstrained crystal's, and the bare levels the strained film's.", "bare_work_function_eV": 2.94}, "fit": "7 cells of PrH₂(111) on 2 of LaVO₄(010), with [1-21] along [100], in 90.9 Å² and 204 atoms; the film is strained by −0.2% and −2.1% in the plane and +0.6% along its normal", "values": {"electron_barrier_eV": 0.59, "hole_barrier_eV": 4.52, "work_of_separation_J_per_m2": 0.95, "shortest_distance_across_A": 2.31, "interface_dipole_eV": -0.8}, "standard_errors": {}, "definitions": {"electron_barrier_eV": "The substrate's conduction edge less the Fermi level.", "hole_barrier_eV": "The Fermi level less the substrate's valence edge.", "work_of_separation_J_per_m2": "The energy to part the interface into two relaxed slabs, with the film still strained.", "shortest_distance_across_A": "The shortest distance between an atom of the substrate and one of the film.", "interface_dipole_eV": "How far joining raises the film's levels against the substrate's, from where a common vacuum level puts them."}, "search": ["the learned potential PET-MAD, with D3's dispersion, relaxed 32 placings, and has a work of separation of 1.30 J/m² for this one", "LaVO₄ ends, before relaxing and in one cell of its face, in O, O at 0.8 Å, LaVO at 1.2 Å, O at 1.6 Å (the cut goes through a plane of O₂, and leaves it partly filled, with O)", "PrH₂ ends, before relaxing and in one cell of its face, in H, Pr at 0.8 Å, H at 1.6 Å", "the potential has no spin, and was given La in place of Pr"], "other_endings": [], "bonding": "shortest distance across 2.31 Å (Pr–O, the film's atom first); contacts within 1.17 times their covalent radii and 0.7 Å of both atoms' shortest: Pr–O 13.2 per nm² at 2.31–2.78 Å, H–La 2.2 per nm² at 2.50–2.57 Å, Pr–V 1.1 per nm² at 3.09 Å", "structure": {"cell_A": [[6.707, 0.0, 0.0], [3.082, 13.557, 0.0], [0.0, 0.0, 44.8]], "symbols": "O O O La V O O V La O O O O O O La V O O V La O O O O O O La V O O V La O O O O O O La V O O V La O O O O O O La V O O V La O O O O O O La V O O V La O O O O O O La V O O V La O O O O O O La V O O V La O O O O O O La V O O V La O O O O O O La V O O V La O O O H Pr H H Pr H H Pr H H Pr H H Pr H H Pr H H Pr H H Pr H H Pr H H Pr H H Pr H H Pr H H Pr H H Pr H H Pr H H Pr H H Pr H H Pr H H Pr H H Pr H H Pr H H Pr H H Pr H H Pr H H Pr H H Pr H H Pr H H Pr H", "substrate_atoms": 120, "positions_from_the_learned_potential_A": [[4.45, 5.15, 7.17], [6.93, 6.56, 7.74], [2.45, 2.8, 8.4], [2.39, 5.33, 8.31], [5.8, 5.4, 8.2], [6.85, 4.06, 8.47], [4.66, 0.9, 8.81], [3.54, 2.06, 9.46], [6.92, 1.87, 9.56], [5.06, 6.03, 9.63], [4.63, 3.22, 10.03], [2.43, 5.22, 10.7], [2.47, 1.5, 10.69], [6.99, 3.5, 11.42], [6.53, 0.8, 11.83], [4.69, 4.91, 11.81], [1.3, 4.76, 11.92], [6.9, 5.95, 12.36], [4.48, 2.6, 12.72], [5.57, 1.35, 13.13], [2.26, 1.51, 13.19], [2.26, 4.16, 13.2], [4.49, 0.11, 13.55], [4.87, 5.04, 14.31], [6.73, 1.73, 14.34], [7.11, 6.67, 15.1], [2.63, 2.62, 15.45], [2.64, 5.27, 15.46], [6.03, 5.43, 15.52], [7.12, 4.18, 15.93], [4.68, 0.79, 16.35], [3.58, 2.04, 16.76], [6.9, 1.88, 16.82], [5.08, 6.01, 16.83], [4.66, 3.28, 17.18], [2.47, 5.12, 17.94], [2.42, 1.66, 17.97], [6.94, 3.5, 18.73], [6.52, 0.77, 19.08], [4.7, 4.9, 19.09], [1.31, 4.74, 19.15], [6.92, 5.96, 19.63], [4.44, 2.6, 19.87], [5.55, 1.41, 20.34], [2.23, 1.57, 20.42], [2.29, 4.15, 20.45], [4.5, 0.24, 21.04], [4.84, 5.07, 21.94], [6.68, 1.97, 21.52], [7.08, 6.65, 22.6], [3.08, 2.73, 22.62], [2.54, 5.22, 22.59], [6.04, 5.37, 23.14], [7.1, 4.06, 23.52], [4.19, 0.16, 24.07], [2.95, 1.54, 23.82], [6.28, 1.56, 23.84], [5.4, 6.01, 24.66], [4.29, 2.38, 25.15], [1.68, 1.61, 25.18], [9.35, 11.93, 7.17], [5.12, 13.34, 7.74], [7.35, 9.58, 8.4], [7.28, 12.11, 8.31], [3.98, 12.18, 8.2], [5.04, 10.84, 8.47], [2.85, 7.68, 8.81], [8.44, 8.84, 9.46], [5.11, 8.64, 9.56], [3.25, 12.81, 9.63], [2.82, 10.0, 10.03], [7.32, 12.0, 10.7], [7.36, 8.27, 10.69], [5.18, 10.28, 11.42], [4.72, 7.58, 11.83], [2.88, 11.69, 11.81], [6.2, 11.53, 11.92], [5.08, 12.73, 12.36], [2.66, 9.37, 12.72], [3.76, 8.13, 13.13], [7.15, 8.29, 13.19], [7.16, 10.94, 13.2], [2.68, 6.89, 13.55], [3.06, 11.82, 14.31], [4.92, 8.51, 14.34], [5.29, 13.45, 15.1], [7.52, 9.4, 15.45], [7.53, 12.04, 15.46], [4.22, 12.21, 15.52], [5.31, 10.96, 15.93], [2.86, 7.57, 16.35], [8.48, 8.82, 16.76], [5.09, 8.66, 16.82], [3.26, 12.79, 16.83], [2.85, 10.06, 17.18], [7.37, 11.9, 17.94], [7.32, 8.43, 17.97], [5.13, 10.28, 18.73], [4.71, 7.55, 19.08], [2.89, 11.68, 19.09], [6.21, 11.52, 19.15], [5.18, 12.77, 19.67], [2.71, 9.37, 20.02], [3.81, 8.13, 20.39], [7.24, 8.26, 20.37], [7.23, 10.91, 20.41], [2.7, 6.88, 20.8], [3.15, 11.88, 21.54], [5.08, 8.58, 21.51], [1.84, 0.3, 22.74], [7.77, 9.43, 22.88], [7.65, 11.87, 22.64], [4.22, 12.23, 22.85], [5.42, 11.03, 23.22], [3.28, 7.48, 23.5], [2.22, 8.72, 24.03], [5.54, 8.58, 23.78], [3.04, 12.49, 24.15], [3.49, 9.61, 25.03], [7.84, 8.18, 25.38], [1.51, 0.25, 37.63], [6.9, 9.92, 36.65], [5.75, 11.84, 35.85], [6.9, 9.91, 34.32], [5.74, 11.83, 33.41], [1.5, 0.19, 32.53], [5.77, 11.79, 30.96], [1.53, 0.13, 30.1], [6.89, 9.86, 29.29], [4.62, 13.56, 27.6], [3.75, 0.33, 26.57], [5.82, 11.75, 26.08], [7.98, 11.87, 37.63], [3.58, 7.98, 36.65], [2.43, 9.9, 35.85], [3.58, 7.97, 34.32], [2.43, 9.89, 33.41], [7.98, 11.81, 32.53], [2.4, 9.89, 30.96], [8.01, 11.82, 30.08], [3.54, 7.93, 29.2], [8.0, 11.96, 27.48], [3.49, 11.7, 26.43], [2.44, 9.93, 27.59], [8.06, 8.0, 37.63], [3.66, 4.11, 36.65], [2.51, 6.03, 35.85], [3.66, 4.1, 34.32], [2.5, 6.02, 33.41], [8.06, 7.94, 32.53], [2.52, 6.03, 30.98], [8.02, 7.91, 30.17], [3.7, 4.07, 29.15], [7.94, 7.85, 27.84], [3.4, 7.93, 26.83], [2.52, 5.81, 25.88], [4.66, 9.94, 37.63], [6.98, 6.04, 36.65], [5.82, 7.97, 35.85], [6.98, 6.03, 34.32], [5.82, 7.96, 33.41], [4.66, 9.88, 32.53], [5.78, 7.97, 30.98], [4.63, 9.88, 30.1], [6.95, 5.99, 29.11], [4.67, 9.88, 27.64], [6.93, 9.86, 26.99], [5.61, 8.08, 26.28], [1.43, 4.13, 37.63], [3.74, 0.23, 36.65], [2.59, 2.16, 35.85], [3.74, 0.22, 34.32], [2.58, 2.15, 33.41], [1.43, 4.07, 32.53], [2.55, 2.14, 30.96], [1.45, 4.11, 30.13], [3.77, 0.15, 29.12], [1.5, 4.25, 27.61], [3.77, 3.97, 26.71], [2.74, 2.13, 27.84], [4.74, 6.06, 37.63], [7.05, 2.17, 36.65], [5.9, 4.09, 35.85], [7.05, 2.16, 34.32], [5.9, 4.08, 33.41], [4.74, 6.0, 32.53], [5.9, 4.08, 30.96], [4.75, 6.01, 30.1], [7.07, 2.1, 29.46], [4.72, 6.02, 27.61], [6.95, 6.09, 26.57], [6.06, 3.99, 26.45], [4.82, 2.19, 37.63], [3.51, 11.85, 36.65], [5.98, 0.22, 35.85], [3.51, 11.84, 34.32], [5.97, 0.21, 33.41], [4.82, 2.13, 32.53], [5.99, 0.21, 30.96], [4.79, 2.12, 30.13], [3.51, 11.8, 29.07], [4.95, 2.1, 27.75], [0.5, 2.14, 27.14], [6.06, 0.34, 26.18]], "relaxed_positions_A": [[4.45, 5.15, 7.17], [6.93, 6.56, 7.74], [2.45, 2.8, 8.4], [2.39, 5.33, 8.31], [5.8, 5.4, 8.2], [6.85, 4.06, 8.47], [4.66, 0.9, 8.81], [3.54, 2.06, 9.46], [6.92, 1.87, 9.56], [5.06, 6.03, 9.63], [4.63, 3.22, 10.03], [2.43, 5.22, 10.7], [2.47, 1.5, 10.69], [6.99, 3.5, 11.42], [6.53, 0.8, 11.83], [4.69, 4.91, 11.81], [1.3, 4.76, 11.92], [6.9, 5.95, 12.36], [4.48, 2.6, 12.72], [5.57, 1.35, 13.13], [2.26, 1.51, 13.19], [2.26, 4.16, 13.2], [4.49, 0.11, 13.55], [4.87, 5.04, 14.31], [6.73, 1.73, 14.34], [7.11, 6.67, 15.1], [2.63, 2.62, 15.45], [2.64, 5.27, 15.46], [6.03, 5.43, 15.52], [7.12, 4.18, 15.93], [4.68, 0.79, 16.35], [3.58, 2.04, 16.76], [6.9, 1.88, 16.82], [5.08, 6.01, 16.83], [4.66, 3.28, 17.18], [2.47, 5.12, 17.94], [2.42, 1.66, 17.97], [6.94, 3.5, 18.73], [6.52, 0.77, 19.08], [4.7, 4.9, 19.09], [1.31, 4.74, 19.15], [6.91, 5.97, 19.59], [4.41, 2.59, 19.85], [5.52, 1.4, 20.34], [2.22, 1.58, 20.48], [2.25, 4.17, 20.47], [4.5, 0.24, 21.02], [4.9, 5.04, 21.83], [6.63, 1.97, 21.52], [7.16, 6.57, 22.54], [3.09, 2.76, 22.64], [2.65, 5.3, 22.68], [6.09, 5.32, 23.06], [7.14, 4.04, 23.45], [4.13, 0.1, 24.04], [2.98, 1.53, 23.81], [6.32, 1.48, 23.88], [5.31, 5.9, 24.49], [4.27, 2.32, 25.13], [1.72, 1.6, 25.2], [9.35, 11.93, 7.17], [5.12, 13.34, 7.74], [7.35, 9.58, 8.4], [7.28, 12.11, 8.31], [3.98, 12.18, 8.2], [5.04, 10.84, 8.47], [2.85, 7.68, 8.81], [8.44, 8.84, 9.46], [5.11, 8.64, 9.56], [3.25, 12.81, 9.63], [2.82, 10.0, 10.03], [7.32, 12.0, 10.7], [7.36, 8.27, 10.69], [5.18, 10.28, 11.42], [4.72, 7.58, 11.83], [2.88, 11.69, 11.81], [6.2, 11.53, 11.92], [5.08, 12.73, 12.36], [2.66, 9.37, 12.72], [3.76, 8.13, 13.13], [7.15, 8.29, 13.19], [7.16, 10.94, 13.2], [2.68, 6.89, 13.55], [3.06, 11.82, 14.31], [4.92, 8.51, 14.34], [5.29, 13.45, 15.1], [7.52, 9.4, 15.45], [7.53, 12.04, 15.46], [4.22, 12.21, 15.52], [5.31, 10.96, 15.93], [2.86, 7.57, 16.35], [8.48, 8.82, 16.76], [5.09, 8.66, 16.82], [3.26, 12.79, 16.83], [2.85, 10.06, 17.18], [7.37, 11.9, 17.94], [7.32, 8.43, 17.97], [5.13, 10.28, 18.73], [4.71, 7.55, 19.08], [2.89, 11.68, 19.09], [6.21, 11.52, 19.15], [5.17, 12.78, 19.65], [2.72, 9.37, 20.02], [3.83, 8.13, 20.4], [7.27, 8.24, 20.44], [7.23, 10.93, 20.41], [2.74, 6.85, 20.77], [3.16, 11.94, 21.5], [5.13, 8.58, 21.47], [1.85, 0.37, 22.69], [7.68, 9.31, 22.76], [7.69, 11.76, 22.71], [4.25, 12.27, 22.78], [5.41, 11.04, 23.19], [3.26, 7.67, 23.35], [2.12, 8.84, 24.05], [5.43, 8.61, 23.78], [3.11, 12.53, 24.12], [3.58, 9.55, 25.09], [7.78, 8.26, 25.34], [1.48, 0.28, 37.45], [6.88, 9.94, 36.48], [5.73, 11.86, 35.67], [6.88, 9.93, 34.14], [5.72, 11.85, 33.23], [1.48, 0.22, 32.35], [5.75, 11.81, 30.83], [1.51, 0.12, 30.01], [6.88, 9.91, 29.26], [4.54, 13.54, 27.56], [3.69, 0.31, 26.56], [5.72, 11.73, 26.07], [7.96, 11.9, 37.45], [3.56, 8.01, 36.48], [2.41, 9.93, 35.67], [3.56, 8.0, 34.14], [2.4, 9.92, 33.23], [7.96, 11.84, 32.35], [2.38, 9.89, 30.83], [7.98, 11.89, 30.01], [3.51, 7.94, 29.2], [7.88, 11.93, 27.49], [3.36, 11.65, 26.39], [2.34, 9.9, 27.57], [8.04, 8.02, 37.45], [3.64, 4.13, 36.48], [2.49, 6.05, 35.67], [3.64, 4.12, 34.14], [2.48, 6.04, 33.23], [8.03, 7.96, 32.35], [2.51, 6.05, 30.84], [7.96, 7.9, 30.06], [3.67, 4.09, 29.1], [7.89, 7.82, 27.79], [3.37, 7.93, 26.87], [2.47, 5.76, 25.67], [4.64, 9.96, 37.45], [6.95, 6.07, 36.48], [5.8, 7.99, 35.67], [6.95, 6.06, 34.14], [5.8, 7.98, 33.23], [4.64, 9.9, 32.35], [5.74, 7.97, 30.85], [4.62, 9.9, 30.03], [6.94, 5.99, 29.05], [4.58, 9.88, 27.63], [6.81, 9.84, 26.99], [5.53, 8.01, 26.21], [1.41, 4.15, 37.45], [3.72, 0.26, 36.48], [2.57, 2.18, 35.67], [3.72, 0.25, 34.14], [2.56, 2.17, 33.23], [1.41, 4.09, 32.35], [2.54, 2.16, 30.84], [1.42, 4.15, 30.02], [3.74, 0.17, 29.1], [1.48, 4.24, 27.53], [3.77, 3.96, 26.68], [2.71, 2.13, 27.88], [4.72, 6.09, 37.45], [7.03, 2.2, 36.48], [5.88, 4.12, 35.67], [7.03, 2.19, 34.14], [5.87, 4.11, 33.23], [4.72, 6.03, 32.35], [5.88, 4.09, 30.84], [4.74, 6.0, 29.97], [7.06, 2.12, 29.4], [4.68, 6.01, 27.52], [6.89, 6.08, 26.61], [6.07, 3.97, 26.3], [4.8, 2.21, 37.45], [3.48, 11.88, 36.48], [5.96, 0.24, 35.67], [3.48, 11.87, 34.14], [5.95, 0.23, 33.23], [4.8, 2.15, 32.35], [5.98, 0.25, 30.83], [4.77, 2.14, 30.01], [3.47, 11.8, 29.07], [4.93, 2.07, 27.7], [0.46, 2.14, 27.13], [6.02, 0.34, 26.17]], "largest_force_eV_per_A": 0.055}, "notes_on_the_results": {"warnings": ["LaVO₄'s bare levels, and so the dipole, are those of its partly filled plane, and may be far from a real surface's. So may the line-up, where the crystals hardly bond.", "The joined cell has rearranged, moving an atom of O in LaVO₄ by 1.2 Å and an atom of H in PrH₂ by 2.0 Å, and another search could end elsewhere."]}, "run_times": ["structure search with the learned potential PET-MAD and D3 (204 atoms): 557 s on 16 vCPUs (AMD EPYC).", "r²SCAN+rVV10 potentials and edges of a bulk crystal in our DFT code (24 atoms): 20 s on 16 vCPUs (AMD EPYC).", "HSE06 band edges of a bulk crystal in our DFT code (24 atoms): 9 s on 60 vCPUs (AMD EPYC).", "r²SCAN+rVV10 relaxation of a slab in our DFT code, 3 runs (84 to 204 atoms): 112 to 1,879 s each on 16 vCPUs (AMD EPYC, Intel Xeon).", "r²SCAN+rVV10 single point of a slab in our DFT code (204 atoms): 701 s on 60 vCPUs (Intel Xeon).", "r²SCAN+rVV10 single point of a slab in our DFT code, 2 runs (84 to 120 atoms): 164 to 454 s each on 16 vCPUs (Intel Xeon)."]}